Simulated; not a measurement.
{"material": "F-43m AlSb(100) on P-4m2 InGaAs₂(100) [zincblende (110)]", "family": "junctions of semiconductors and insulators", "design": {"substrate": "InGaAs2", "film": "AlSb", "fit": 1}, "method": "One abrupt interface between two stoichiometric slabs in vacuum, at 0 K, with the film strained to the substrate. Indices are on the axes of each space group's standard setting. Each crystal was relaxed beforehand in r²SCAN+rVV10 in VASP. The learned potential PET-MAD ranked its faces and endings, and with D3 chose the arrangement, and but for magnetic metals and some other magnets set the film's thinning and inner displacements and each slab's far face, which DFT holds as they are. r²SCAN+rVV10 in our DFT code (PAW, 480 eV, dipole correction) relaxed up to 6 Å on each side of the interface, and the same atoms of each slab alone, for up to three pairs of endings. The values are those of the pair with the highest work of separation less the cost of its two cuts, which is the potential's less what the bare slabs gain in DFT. Band edges are those of the unstrained bulk crystals in HSE06, plus any spin–orbit shift from r²SCAN in VASP, lined up by the atoms' potentials in each slab's middle, and followed to the interface along any field there.", "check_against_measurements": {"summary": "The valence offsets were compared with published measurements on 103 pairs, whatever face was measured, and the conduction offsets on 40, many of them derived from measured gaps. They were 0.91 and 0.93 eV off (root mean square). Half of the valence offsets were within 0.38 eV, but 19 missed by over 1 eV, and the worst by 3.9 eV. Sorted afterwards, those with a face that is said to be made neutral by a partly filled plane, or with a warning of a field, did no better than predicting no change, and those with a gap of over 6 eV were about 1.2 eV off. The work and the dipole are unchecked. About a fifth of the library was added after this comparison: most of its magnets, ordered alloys and semimetals, every crystal of over 24 atoms, and those with Pr, Nd or a noble gas.", "properties": {"valence offset": {"bar": "missed, with a mean error in a change of 0.92 eV, against a bar of 0.35 and 1.76 for predicting no change", "least_change_taken_as_resolved": "0.95 eV"}, "conduction offset": {"bar": "missed, with a mean error in a change of 0.70 eV, against a bar of 0.35 and 1.42 for predicting no change", "least_change_taken_as_resolved": "0.95 eV"}}}, "known_limit": "Our DFT code often warns that a k-mesh, which is shifted off Γ, lacks the crystal's symmetry. For 107 bulk crystals with that warning, the HSE06 gaps were within 0.1 eV of VASP's. Its effect on the slabs is untested.", "warnings": ["Under this face, InGaAs₂'s ordered cell has planes with unlike shares of In and Ga, where a random alloy's are alike. So its bare levels and the values belong to this ordering and ending, and needn't be the alloy's.", "InGaAs₂ is a small ordered cell, which stands for a crystal whose mixed atoms are usually disordered. Its gap and band edges may differ from a random one's by a few tenths of an eV.", "Nothing tests how far the two crystals would react in time, or whether this interface could be grown. Other faces, endings or oxygen contents can give very different values."], "caution": "Some of these results are doubtful; see the notes after them.", "substrate": {"formula": "InGaAs2", "space_group": "P-4m2", "lattice_lengths_A": [4.129, 4.129, 5.929], "face": "(100)", "cells_in_the_ending": 1, "outer_planes_before_relaxing": "GaAs, InAs at 2.1 Å", "on_the_relaxed_bare_face": "each element's outermost atom lies at a depth of 0.0 Å for As, 0.8 Å for Ga and 2.2 Å for In", "hse06_gap_eV": 0.56, "r2scan_rvv10_gap_without_spin_orbit_coupling_eV": 0.33, "spin_orbit_coupling_included": true, "bare_ionisation_energy_eV": 5.18, "bare_electron_affinity_eV": 4.62}, "film": {"formula": "AlSb", "space_group": "F-43m", "lattice_lengths_A": [6.165, 6.165, 6.165], "face": "(100)", "cells_in_the_ending": 2, "outer_planes_before_relaxing": "Sb, Al₂ at 1.5 Å", "on_the_relaxed_bare_face": "each element's outermost atom lies at a depth of 0.0 Å for Sb and 2.0 Å for Al", "note": "The lattice lengths are the unstrained crystal's, and the bare levels the strained film's.", "hse06_gap_eV": 1.55, "r2scan_rvv10_gap_without_spin_orbit_coupling_eV": 1.45, "spin_orbit_coupling_included": true, "bare_ionisation_energy_eV": 5.64, "bare_electron_affinity_eV": 4.09}, "fit": "4 cells of AlSb(100) on 3 of InGaAs₂(100), with [010] along [001], in 73.4 Å² and 136 atoms; the film is strained by +0.4% and −3.8% in the plane and +1.8% along its normal", "values": {"valence_offset_eV": 0.22, "conduction_offset_eV": 1.21, "work_of_separation_J_per_m2": 1.33, "shortest_distance_across_A": 2.39, "interface_dipole_eV": 0.68, "alignment": "staggered (type II), with the lower conduction edge in InGaAs₂ and the higher valence edge in AlSb"}, "standard_errors": {"work_of_separation_J_per_m2": 0.02, "valence_offset_eV": 0.14, "conduction_offset_eV": 0.14, "interface_dipole_eV": 0.02, "shortest_distance_across_A": 0.06}, "definitions": {"valence_offset_eV": "The film's valence edge less the substrate's.", "conduction_offset_eV": "The film's conduction edge less the substrate's.", "work_of_separation_J_per_m2": "The energy to part the interface into two relaxed slabs, with the film still strained.", "shortest_distance_across_A": "The shortest distance between an atom of the substrate and one of the film.", "interface_dipole_eV": "How far joining raises the film's levels against the substrate's, from where a common vacuum level puts them.", "standard_errors": "Rough allowances for tied endings, a field in a slab, charge in r²SCAN's bands or a semimetal's gap on the k-mesh. They aren't statistical, and leave out the method's own error."}, "search": ["the learned potential PET-MAD, with D3's dispersion, relaxed 32 placings of 4 pairs of endings, and has a work of separation of 1.19 J/m² for this one", "InGaAs₂ ends, before relaxing and in one cell of its face, in GaAs, InAs at 2.1 Å", "AlSb(100) is made neutral by a partly filled outer plane, and ends, before relaxing and in 2 cells of its face, in Sb, Al₂ at 1.5 Å", "InGaAs₂'s indices are on its ordered cell's axes, and its (100) is the (110) face of its parent zincblende"], "other_endings": ["in the same DFT with InGaAs₂ ending in InAs, GaAs at 2.1 Å, which ranks 0.05 J/m² behind: valence offset −0.06 eV, conduction offset +0.94 eV, dipole +0.64 eV and work of separation 1.29 J/m², with a bare ionisation energy of 4.94 eV for InGaAs₂ and Al–As nearest across (its joined cell's furthest atom, of Sb, moved 0.97 Å; less sure, for states deep in a bare slab's gap)", "in the same DFT with AlSb ending in Al, Sb₂ at 1.5 Å, which ranks 0.15 J/m² behind: valence offset +0.12 eV, conduction offset +1.11 eV, dipole +0.10 eV and work of separation 0.86 J/m², with a bare ionisation energy of 5.16 eV for AlSb and Al–As nearest across (its joined cell's furthest atom, of Al, moved 4.32 Å; less sure, for states deep in a bare slab's gap, a rearranged joined cell and a rearranged bare slab)", "another pair of endings ties with the first, in this ranking or in the potential's alone, so its values could have come first"], "bonding": "shortest distance across 2.39 Å (Al–As, the film's atom first); contacts within 1.17 times their covalent radii and 0.7 Å of both atoms' shortest: Al–As 4.1 per nm² at 2.39–2.48 Å, Al–Ga 1.4 per nm² at 2.50 Å, Sb–Ga 2.7 per nm² at 2.63–2.75 Å, Sb–As 1.4 per nm² at 2.65 Å, Sb–In 1.4 per nm² at 3.02 Å", "structure": {"cell_A": [[0.0, 5.929, 0.0], [-12.386, 0.0, 0.0], [0.0, 0.0, 64.0]], "symbols": "In As Ga As In As Ga As In As Ga As In As Ga As In As Ga As In As Ga As In As Ga As In As Ga As In As Ga As In As Ga As In As Ga As In As Ga As In As Ga As In As Ga As In As Ga As In As Ga As In As Ga As In As Ga As Sb Al Al Sb Sb Al Al Sb Sb Al Al Sb Sb Al Al Sb Sb Al Al Sb Sb Al Al Sb Sb Al Al Sb Sb Al Al Sb Sb Al Al Sb Sb Al Al Sb Sb Al Al Sb Sb Al Al Sb Sb Al Al Sb Sb Al Al Sb Sb Al Al Sb Sb Al Al Sb", "substrate_atoms": 72, "positions_from_the_learned_potential_A": [[-8.26, 5.51, 7.99], [-6.2, 4.1, 7.35], [-6.19, 2.98, 9.55], [-8.26, 1.6, 9.6], [-8.26, 5.92, 11.69], [-6.19, 4.31, 11.67], [-6.19, 2.96, 13.74], [-8.26, 1.6, 13.74], [-8.26, 0.0, 15.8], [-6.19, 4.33, 15.8], [-6.19, 2.96, 17.87], [-8.26, 1.6, 17.87], [-8.26, 0.0, 19.93], [-6.19, 4.33, 19.93], [-6.19, 2.96, 22.0], [-8.26, 1.6, 22.0], [-8.26, 0.0, 24.06], [-6.19, 4.33, 24.06], [-6.21, 2.84, 25.98], [-8.29, 1.58, 26.14], [-8.23, 0.07, 28.27], [-6.22, 4.3, 27.89], [-6.53, 3.5, 30.1], [-8.1, 1.7, 30.42], [-4.13, 5.51, 7.99], [-2.07, 4.1, 7.35], [-2.06, 2.98, 9.55], [-4.13, 1.6, 9.6], [-4.13, 5.92, 11.69], [-2.06, 4.31, 11.67], [-2.06, 2.96, 13.74], [-4.13, 1.6, 13.74], [-4.13, 0.0, 15.8], [-2.06, 4.33, 15.8], [-2.06, 2.96, 17.87], [-4.13, 1.6, 17.87], [-4.13, 0.0, 19.93], [-2.06, 4.33, 19.93], [-2.06, 2.96, 22.0], [-4.13, 1.6, 22.0], [-4.13, 0.0, 24.06], [-2.06, 4.33, 24.06], [-2.11, 2.98, 26.14], [-4.13, 1.53, 26.28], [-4.19, 5.83, 28.42], [-2.0, 4.41, 28.17], [-1.43, 3.38, 30.32], [-3.18, 2.25, 31.51], [-0.01, 5.51, 7.99], [-10.33, 4.1, 7.35], [-10.32, 2.98, 9.55], [-12.39, 1.6, 9.6], [-12.38, 5.92, 11.69], [-10.32, 4.31, 11.67], [-10.32, 2.96, 13.74], [0.0, 1.6, 13.74], [0.0, 0.0, 15.8], [-10.32, 4.33, 15.8], [-10.32, 2.96, 17.87], [0.0, 1.6, 17.87], [0.0, 0.0, 19.93], [-10.32, 4.33, 19.93], [-10.32, 2.96, 22.0], [0.0, 1.6, 22.0], [0.0, 0.0, 24.06], [-10.32, 4.33, 24.06], [-10.28, 3.03, 26.15], [-12.37, 1.7, 26.05], [-12.29, 0.03, 28.0], [-10.26, 4.33, 28.28], [-10.11, 3.06, 30.48], [-12.07, 1.62, 30.05], [-2.91, 2.6, 56.65], [-3.98, 1.49, 54.62], [-1.77, 3.63, 54.62], [-2.87, 5.53, 53.14], [-12.17, 2.56, 53.22], [-4.45, 4.04, 51.6], [-1.3, 1.08, 51.6], [-2.88, 2.56, 50.04], [-12.17, 5.52, 50.04], [-4.42, 1.08, 48.47], [-1.33, 4.04, 48.47], [-2.88, 5.52, 46.9], [-12.17, 2.56, 46.9], [-4.42, 4.04, 45.33], [-1.33, 1.08, 45.33], [-2.88, 2.56, 43.76], [-12.17, 5.52, 43.76], [-4.42, 1.08, 42.19], [-1.33, 4.04, 42.19], [-2.88, 5.52, 40.62], [-12.17, 2.56, 40.62], [-4.42, 4.04, 39.05], [-1.33, 1.08, 39.05], [-2.88, 2.56, 37.48], [-12.17, 5.52, 37.48], [-4.53, 1.15, 35.95], [-1.25, 3.99, 35.98], [-2.91, 5.49, 34.65], [-12.13, 2.62, 34.29], [-4.13, 3.91, 32.95], [-1.68, 1.23, 33.09], [-0.28, 5.51, 31.64], [-9.11, 2.6, 56.65], [-10.17, 1.49, 54.62], [-7.96, 3.63, 54.62], [-9.06, 5.53, 53.14], [-5.97, 2.56, 53.22], [-10.65, 4.04, 51.6], [-7.49, 1.08, 51.6], [-9.07, 2.56, 50.04], [-5.97, 5.52, 50.04], [-10.62, 1.08, 48.47], [-7.52, 4.04, 48.47], [-9.07, 5.52, 46.9], [-5.97, 2.56, 46.9], [-10.62, 4.04, 45.33], [-7.52, 1.08, 45.33], [-9.07, 2.56, 43.76], [-5.97, 5.52, 43.76], [-10.62, 1.08, 42.19], [-7.52, 4.04, 42.19], [-9.07, 5.52, 40.62], [-5.97, 2.56, 40.62], [-10.62, 4.04, 39.05], [-7.52, 1.08, 39.05], [-9.07, 2.56, 37.48], [-5.97, 5.52, 37.48], [-10.6, 1.08, 35.85], [-7.54, 4.05, 35.88], [-8.99, 5.56, 34.22], [-6.02, 2.58, 34.27], [-10.62, 4.17, 32.65], [-7.24, 0.89, 32.59], [-5.3, 5.51, 31.23]], "relaxed_positions_A": [[-8.26, 5.51, 7.99], [-6.2, 4.1, 7.35], [-6.19, 2.98, 9.55], [-8.26, 1.6, 9.6], [-8.26, 5.92, 11.69], [-6.19, 4.31, 11.67], [-6.19, 2.96, 13.74], [-8.26, 1.6, 13.74], [-8.26, 0.0, 15.8], [-6.19, 4.33, 15.8], [-6.19, 2.96, 17.87], [-8.26, 1.6, 17.87], [-8.26, 0.0, 19.93], [-6.19, 4.33, 19.93], [-6.19, 2.96, 22.0], [-8.26, 1.6, 22.0], [-8.26, 0.0, 24.06], [-6.19, 4.33, 24.06], [-6.2, 2.84, 25.99], [-8.29, 1.57, 26.14], [-8.23, 0.05, 28.26], [-6.21, 4.3, 27.88], [-6.54, 3.48, 30.1], [-8.1, 1.67, 30.4], [-4.13, 5.51, 7.99], [-2.07, 4.1, 7.35], [-2.06, 2.98, 9.55], [-4.13, 1.6, 9.6], [-4.13, 5.92, 11.69], [-2.06, 4.31, 11.67], [-2.06, 2.96, 13.74], [-4.13, 1.6, 13.74], [-4.13, 0.0, 15.8], [-2.06, 4.33, 15.8], [-2.06, 2.96, 17.87], [-4.13, 1.6, 17.87], [-4.13, 0.0, 19.93], [-2.06, 4.33, 19.93], [-2.06, 2.96, 22.0], [-4.13, 1.6, 22.0], [-4.13, 0.0, 24.06], [-2.06, 4.33, 24.06], [-2.11, 2.99, 26.15], [-4.12, 1.52, 26.28], [-4.19, 5.84, 28.48], [-2.0, 4.41, 28.17], [-1.42, 3.38, 30.33], [-3.2, 2.25, 31.5], [-0.01, 5.51, 7.99], [-10.33, 4.1, 7.35], [-10.32, 2.98, 9.55], [-12.39, 1.6, 9.6], [-12.38, 5.92, 11.69], [-10.32, 4.31, 11.67], [-10.32, 2.96, 13.74], [0.0, 1.6, 13.74], [0.0, 0.0, 15.8], [-10.32, 4.33, 15.8], [-10.32, 2.96, 17.87], [0.0, 1.6, 17.87], [0.0, 0.0, 19.93], [-10.32, 4.33, 19.93], [-10.32, 2.96, 22.0], [0.0, 1.6, 22.0], [0.0, 0.0, 24.06], [-10.32, 4.33, 24.06], [-10.28, 3.03, 26.17], [-12.37, 1.71, 26.04], [-12.3, 0.04, 28.0], [-10.27, 4.32, 28.28], [-10.1, 3.06, 30.49], [-12.06, 1.61, 30.05], [-2.92, 2.61, 56.66], [-3.99, 1.5, 54.63], [-1.78, 3.65, 54.63], [-2.88, 5.54, 53.15], [-12.18, 2.57, 53.23], [-4.46, 4.06, 51.62], [-1.3, 1.09, 51.61], [-2.88, 2.58, 50.05], [-12.17, 5.54, 50.05], [-4.43, 1.09, 48.48], [-1.34, 4.06, 48.48], [-2.88, 5.54, 46.91], [-12.17, 2.58, 46.91], [-4.43, 4.06, 45.34], [-1.34, 1.09, 45.34], [-2.88, 2.58, 43.77], [-12.17, 5.54, 43.77], [-4.43, 1.09, 42.2], [-1.34, 4.06, 42.2], [-2.88, 5.54, 40.63], [-12.17, 2.58, 40.63], [-4.43, 4.06, 39.06], [-1.34, 1.09, 39.06], [-2.88, 2.58, 37.49], [-12.17, 5.54, 37.49], [-4.52, 1.15, 35.97], [-1.25, 4.0, 35.99], [-2.91, 5.5, 34.65], [-12.14, 2.62, 34.3], [-4.12, 3.92, 32.95], [-1.68, 1.23, 33.07], [-0.27, 5.51, 31.64], [-9.11, 2.61, 56.66], [-10.18, 1.5, 54.63], [-7.97, 3.65, 54.63], [-9.07, 5.54, 53.15], [-5.98, 2.57, 53.23], [-10.65, 4.06, 51.62], [-7.5, 1.09, 51.61], [-9.08, 2.58, 50.05], [-5.98, 5.54, 50.05], [-10.62, 1.09, 48.48], [-7.53, 4.06, 48.48], [-9.08, 5.54, 46.91], [-5.98, 2.58, 46.91], [-10.62, 4.06, 45.34], [-7.53, 1.09, 45.34], [-9.08, 2.58, 43.77], [-5.98, 5.54, 43.77], [-10.62, 1.09, 42.2], [-7.53, 4.06, 42.2], [-9.08, 5.54, 40.63], [-5.98, 2.58, 40.63], [-10.62, 4.06, 39.06], [-7.53, 1.09, 39.06], [-9.08, 2.58, 37.49], [-5.98, 5.54, 37.49], [-10.6, 1.09, 35.87], [-7.54, 4.07, 35.9], [-9.0, 5.58, 34.23], [-6.01, 2.6, 34.28], [-10.62, 4.16, 32.67], [-7.26, 0.92, 32.61], [-5.33, 5.51, 31.25]], "largest_force_eV_per_A": 0.022}, "notes_on_the_results": {"warnings": ["Alone, the slab of AlSb has states deep in its gap, as a face that isn't fully reconstructed does. Its bare levels, the dipole and the work may therefore be far from a real surface's, and so may the line-up where the crystals hardly bond.", "The joined cell has rearranged, moving an atom of As in InGaAs₂ by 1.7 Å, and another search could end elsewhere.", "The crystals have begun to react or mix, and the values include that. These atoms have lost at least half of their shortest bonds to their own crystal, and are bonded to the other: 1 As of InGaAs₂ (from Ga to Al)."]}, "run_times": ["structure search with the learned potential PET-MAD and D3 (136 atoms): 375 s on 16 vCPUs (AMD EPYC).", "r²SCAN+rVV10 potentials and edges of a bulk crystal in our DFT code, 2 runs (2 to 4 atoms): 6 to 8 s each on 16 vCPUs (AMD EPYC).", "HSE06 band edges of a bulk crystal in our DFT code, 2 runs (2 to 4 atoms): 7 to 15 s each on 16 vCPUs (AMD EPYC).", "r²SCAN+rVV10 relaxation of a slab in our DFT code, 7 runs (64 to 136 atoms): 85 to 652 s each on 16 vCPUs (AMD EPYC, Intel Xeon).", "r²SCAN+rVV10 single point of a slab in our DFT code, 7 runs (64 to 136 atoms): 52 to 354 s each on 16 vCPUs (AMD EPYC, Intel Xeon)."]}